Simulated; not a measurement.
{"formula": "Ca5Sn2Sb6", "space_group": "Pbam", "property": "Bader charges", "method": {"name": "r²SCAN+rVV10, with Bader's analysis of the density", "program": "our DFT code", "known_error": "In our tests on over 100 crystals, our DFT code's and VASP's mean charges of an element differed by 0.01 e in the median, and by about 0.3 e at most, in perchlorates, where our DFT code's match a calculation with all the electrons."}, "notes": ["Sites are numbered by element in the order of the structure's list, and are given only where an element's atoms differ by 0.05 e or more.", "A Bader charge is not an oxidation state: in a salt it's usually smaller, and in an alloy it also counts how the atoms share the space.", "Our own script averages the atoms' charges, and gives any maximum of the density on a bond between two like atoms of a non-metal or metalloid to those atoms.", "The values leave out spin–orbit coupling.", "The remaining notes are on the crystal's structure and ground state.", "The ground state's band edges weren't searched for again with spin–orbit coupling, so its gap with that may be too wide. The ground state's two gaps alone don't show whether spin–orbit coupling has inverted the bands."], "caution": "The crystal's structure or ground state is in some doubt; see the notes after the results.", "structure": {"cell": {"a": 12.285, "b": 14.587, "c": 4.418}, "sites": [["Ca", "2a", 0, 0, 0], ["Ca", "4g", 0.1282, 0.2349, 0], ["Ca", "4g", 0.1301, 0.56, 0], ["Sn", "4h", 0.2228, 0.8921, 0.5], ["Sb", "4g", 0.1251, 0.7976, 0], ["Sb", "4h", 0.0488, 0.3725, 0.5], ["Sb", "4h", 0.1723, 0.0809, 0.5]], "relaxed_in": "r²SCAN+rVV10", "starting_structure": "a guess, made by putting other elements into another crystal's structure, and relaxing or resizing it with learned potentials"}, "values": {"mean_charges_e": {"Ca": 1.41, "Sn": 0.15, "Sb": -1.23}, "charges_of_unlike_sites_e": {"Sb1": -0.87, "Sb2": -1.33, "Sb3": -1.48}, "mean_basin_volumes_Å3": {"Ca": 15.3, "Sn": 28.5, "Sb": 43.8}}, "ground_state": {"method": "r²SCAN+rVV10", "program": "our DFT code", "energy_above_hull_meV_per_atom": 0, "magnetic_order": "none"}, "notes_on_the_results": {"notes": ["The remaining notes are on the crystal's structure and ground state.", "In r²SCAN+rVV10, a gap as narrow as this crystal's is often half the real one, or less."]}, "run_times": {"this_property": ["Our DFT code, r²SCAN+rVV10 single point with Bader charges (26 atoms, 60 k-points): 33 s on 16 vCPUs (Intel Xeon)."]}}